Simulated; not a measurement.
{"film": "amorphous In–Ga–Zn oxide (In:Ga:Zn = 2:3:1)", "defect": "one added F", "series": "Added F atoms in amorphous In–Ga–Zn oxide (In:Ga:Zn = 2:3:1), from site to site", "method": "Plane-wave PAW DFT in our DFT code, at the one k-point (¼, ¼, ¼) and at the film's own fixed lattice. r²SCAN found the structures, with the middle of a smooth cutoff at 330 eV in the searches and then at 540 eV. HSE06, DD-PBE0 and HISS are single points at those structures, at 510 eV. DD-PBE0 has 1/ε∞ = 0.282 of exact exchange, by the film's calculated ε∞, and HISS is a double range-separated hybrid. An even number of electrons was relaxed without spin, and then tested for a lower magnetic state in r²SCAN, but not in the hybrids. \"HSE06, relaxed\" is no single point, but has each structure converged again in HSE06. At each charge DFT relaxed starting structures about the site. Where a first round of those gave a form of the wanted sort, with an even number of electrons, a learned potential proposed more. The lowest form of that sort was taken, which needn't be the lowest in the cell. Where hops were searched, it then settled, step by step, into any lower minimum that it reaches with its charge kept, either over less than 0.2 eV or, if that minimum is no hop away, by a way no higher than its lowest hop. The film wasn't annealed about it. Only the ion F⁻ was searched, between the film's atoms or in the place of an O that it pushes out. The first starts lay within about 3.5 Å of the chosen O, and were followed wherever they relaxed to. A hop moves the defect by over 1.5 Å, or changes which anions are bonded to each other. It keeps its charge all the way, and in r²SCAN has a barrier back of at least 0.15 eV. Ways on which the charge leaves for a band weren't aimed at, and don't count. A move of under 2.5 Å counts only if the ion both loses a metal and gains one. Changing places with an O was hardly searched. A hop may only cross the void that it's in, and leaving that can take several times as much, so the lowest doesn't show how mobile it is. A hop's barrier is r²SCAN's highest saddle over the start, with no zero-point energy or correction for images. Where it has several, those within 0.1 eV of that one were tested too, and some lower ones, as where its prefactor is large. Its rate adds the waiting time over any of them that lengthens the wait by a quarter or more in some method. An untested one may still be the slowest. A rate is along that one way, and counts no time in any minimum but the start. A hop's end may fall further. A single hop may be undone, so these aren't the activation energies of diffusion. Climbing-image nudged elastic bands (NEBs) ran towards the likeliest neighbouring minima. A saddle was sought at each hump, and any that converged was relaxed down both sides, until saddles, or NEBs with no hump, joined the two ends, or a few rounds had run. The lowest hops found are given, with each sort of end in turn. Rates are from harmonic transition-state theory with quantum modes and no thermal expansion, times Skodje and Truhlar's tunnelling factor for a parabolic barrier. A prefactor is one saddle's rate divided by exp(−barrier/kT), so it includes the zero-point energy, which the barrier leaves out. Every method's rate has r²SCAN's prefactor, in which any other mode within 15 cm⁻¹ of zero counts as 15. The modes are the whole cell's, at the lower cutoff. Structures and charges are r²SCAN's. A way that was still unjoined after a few rounds of NEBs was dropped, unless those put it under every joined hop, in which case more were run. In, Ga and Zn count as bonded to O, F or N within 2.65, 2.35 and 2.5 Å, and to Cl within 0.35 more. Two anions are bonded within 2.1 Å, or 2.3 with Cl. A metal's count of O leaves out an added O₂. Its bond to O is broken or made if it passes that length by 0.15 Å on both sides.", "film's_making": "The film is modelled by 8 cubic, periodic and stoichiometric cells of 174 atoms, with no surface and no hydrogen of their own. A learned potential cooled each from a melt, at 10 K/ps from 1,900 to 700 K, at no pressure. r²SCAN relaxed the cells to zero pressure, though a cube keeps a shear stress of about 1 GPa, and aged them: it put a vacancy (neutral, and +2) or a proton at each O, or a hydride beside each metal atom, relaxed, undid that and relaxed again, and kept any form that was over 0.04 eV lower with no O–O or metal–metal bond. A wider search can still find lower ones. A sputtered or ALD film isn't made so, and its structure may differ.", "known_errors": "At 14 sites of seven such defects in two compositions, r²SCAN's search was repeated with about twice the starts and paths. Two, of F and Cl in an O's place, found lower starts and hadn't ended. Of the others' 14 lowest barriers, eight stayed within 0.05 eV, and six fell, by 3 to 23%, so a lower hop is often missed. Converged again in cells four times as large, in r²SCAN at the lower cutoff, 13 barriers moved by 0.06 eV (root mean square; 4% of their mean), and one of them by about 20%. Another, which moves 26 atoms, didn't converge there. At the same structures, 94 r²SCAN barriers, none of them O₂'s, differed in VASP by 0.05 eV (root mean square; 4% of their mean), and the oxide ion's by 9%. Against the RPA at the same structures, 131 barriers of F, Cl, N₂ and the oxide ion differed by 8% in r²SCAN, 4% in HSE06, 5% in DD-PBE0 and 14% in HISS (root mean squares, over their mean of 1.3 eV). These defects' prefactors weren't tested, and nor was the harmonic approximation.", "lab_check": "We know of no measured barrier or rate that is surely this defect's, so these values are unchecked.", "cell": {"atoms": "In24 Ga36 Zn12 O102", "side_Å": 12.95, "film's_density_g/cm³": 5.81}, "site": "cell 5, site 104, an O that was chosen at random, apart from its cell's others, though its defect then led to a lower form of the cell", "charges": [{"charge": "−1", "start": {"it_is": "a fluoride ion", "its_anions": [{"atom": "F", "its_metals_(and_how_many_O_each_has)": "Ga at 2.00 Å (4 O), In at 2.11 Å (5 O)", "Bader_charge_e": -0.8}]}, "search": "21 relaxations at neighbouring places, 21 NEBs and 27 saddles, some of which may be the same", "hops": [{"hop": "F moves to another place", "its_move_Å": 1.67, "its_metals": {"kept": "In", "lost": "Ga", "gained": "In"}, "saddles_on_the_way": 1, "film's_change": {"furthest_move": "F by 1.67 Å", "move_over_0.5_Å": "1 F and 1 O", "bonds_broken": "2 In–O", "bonds_made": "1 Ga–O"}, "saddle": {"its_unstable_mode_moves_most": "O", "its_anions": [{"atom": "F", "its_metals_(and_how_many_O_each_has)": "In at 2.09 Å (5 O), In at 2.22 Å (5 O)", "Bader_charge_e": -0.8}], "moving_O's_metals": "Ga at 1.78 Å (4 O), In at 2.11 Å (5 O)", "atoms_within_3.5_Å_of_the_moving_O_xyz": "O 0.00 0.00 0.00; Ga 0.47 -1.29 1.14; In -0.44 1.34 -1.58; Ga 0.67 -1.67 -1.67; In -1.85 0.41 1.87; F -0.49 2.66 0.05; O 0.06 -0.31 -2.73; O -2.49 0.77 -1.00; O 0.77 -2.69 -0.09; O -1.15 -1.73 1.96; O 0.13 0.70 2.80; O 2.11 -1.21 1.93; In 0.77 2.48 1.87; O -2.10 -2.32 -0.89; O 2.59 1.77 1.00; O 1.46 2.49 -1.82", "imaginary_wavenumber_cm⁻¹": 183}, "end": {"it_is": "a fluoride ion", "its_anions": [{"atom": "F", "its_metals_(and_how_many_O_each_has)": "In at 2.11 Å (5 O), In at 2.14 Å (5 O)", "Bader_charge_e": -0.8}]}, "end_over_the_start_eV": {"r²SCAN": 0.34, "HSE06": 0.32, "DD-PBE0": 0.31, "HISS": 0.26, "HSE06, relaxed": 0.32}, "barrier_eV": {"r²SCAN": 0.65, "HSE06": 0.65, "DD-PBE0": 0.65, "HISS": 0.64, "HSE06, relaxed": 0.66}, "barrier's_range_across_methods": {"eV": 0.01, "percent_of_their_mean": 2}, "zero-point_change_eV": 0.0, "rates": {"100 °C": {"prefactor_THz": 18.0, "log10_of_the_rate_per_second": {"r²SCAN": 4.5, "HSE06": 4.4, "DD-PBE0": 4.4, "HISS": 4.5, "HSE06, relaxed": 4.3}, "range_in_decades": 0.2}, "250 °C": {"prefactor_THz": 19.0, "log10_of_the_rate_per_second": {"r²SCAN": 7.0, "HSE06": 7.0, "DD-PBE0": 7.0, "HISS": 7.1, "HSE06, relaxed": 6.9}, "range_in_decades": 0.1}, "400 °C": {"prefactor_THz": 20.0, "log10_of_the_rate_per_second": {"r²SCAN": 8.4, "HSE06": 8.4, "DD-PBE0": 8.4, "HISS": 8.5, "HSE06, relaxed": 8.4}, "range_in_decades": 0.1}}}, {"hop": "F moves to another place", "its_move_Å": 3.57, "its_metals": {"kept": "none", "lost": "InGa", "gained": "In2"}, "saddles_on_the_way": 1, "film's_change": {"furthest_move": "F by 3.57 Å", "move_over_0.5_Å": "1 F and 1 O", "bonds_made": "1 In–O"}, "saddle": {"its_unstable_mode_moves_most": "F", "its_anions": [{"atom": "F", "its_metals_(and_how_many_O_each_has)": "Ga at 1.95 Å (4 O), In at 2.17 Å (4 O)", "Bader_charge_e": -0.8}], "atoms_within_3.5_Å_of_the_moving_F_xyz": "F 0.00 0.00 0.00; Ga 1.50 0.37 1.18; In -1.34 1.35 1.05; O 0.07 0.47 2.35; O -0.39 0.22 -2.36; O 2.28 0.85 -0.43; Ga 1.37 0.58 -2.02; O -1.91 -1.63 -0.13; Ga -1.18 -1.56 -2.01; O 0.35 -2.59 -1.70; O -0.18 3.03 0.81; O 2.57 -1.07 1.78; O -3.00 1.41 -0.31; Ga -1.63 -2.81 1.23", "imaginary_wavenumber_cm⁻¹": 54}, "end": {"it_is": "a fluoride ion", "its_anions": [{"atom": "F", "its_metals_(and_how_many_O_each_has)": "In at 2.07 Å (4 O), In at 2.25 Å (6 O)", "Bader_charge_e": -0.8}]}, "end_over_the_start_eV": {"r²SCAN": 0.84, "HSE06": 0.87, "DD-PBE0": 0.88, "HISS": 0.96, "HSE06, relaxed": 0.89}, "barrier_eV": {"r²SCAN": 1.33, "HSE06": 1.32, "DD-PBE0": 1.32, "HISS": 1.36, "HSE06, relaxed": 1.31}, "barrier's_range_across_methods": {"eV": 0.05, "percent_of_their_mean": 4}, "zero-point_change_eV": 0.01, "rates": {"100 °C": {"prefactor_THz": 1.3, "log10_of_the_rate_per_second": {"r²SCAN": -5.9, "HSE06": -5.7, "DD-PBE0": -5.8, "HISS": -6.2, "HSE06, relaxed": -5.6}, "range_in_decades": 0.7}, "250 °C": {"prefactor_THz": 1.4, "log10_of_the_rate_per_second": {"r²SCAN": -0.7, "HSE06": -0.6, "DD-PBE0": -0.6, "HISS": -0.9, "HSE06, relaxed": -0.5}, "range_in_decades": 0.5}, "400 °C": {"prefactor_THz": 1.5, "log10_of_the_rate_per_second": {"r²SCAN": 2.2, "HSE06": 2.3, "DD-PBE0": 2.3, "HISS": 2.0, "HSE06, relaxed": 2.3}, "range_in_decades": 0.4}}}], "barriers_of_the_other_hops_that_were_found,_in_r²SCAN_at_the_lower_cutoff_eV": [1.45, 1.75, 1.8, 1.98, 2.19, 2.35, 2.47]}], "note_on_the_runs": "A run of rough relaxations has up to four, with the time of all and the steps of the longest.", "run_times": ["rough r²SCAN relaxations of a search, in our DFT code, 18 runs (175 atoms): 123 to 2,361 s each on 4 vCPUs (AMD EPYC, AMD EPYC 9755, Intel Xeon).", "rough r²SCAN bands, with their saddles and descents, in our DFT code, 45 runs (175 atoms): 372 to 6,258 s each on 4 vCPUs (AMD EPYC, AMD EPYC 9755, Intel Xeon).", "r²SCAN saddle search and single point, in our DFT code, 2 runs (175 atoms): 370 to 382 s each on 8 vCPUs (AMD EPYC 9755, Intel Xeon).", "single points in HSE06, DD-PBE0, HISS, with the search for lower states, in our DFT code, 4 runs (175 atoms): 40 to 70 s each on one H100.", "HSE06 saddle search and single point, in our DFT code, 2 runs (175 atoms): 29 to 58 s each on one H100.", "r²SCAN relaxation and single point, in our DFT code, 2 runs (175 atoms): 237 to 347 s each on 8 vCPUs (AMD EPYC 9755, Intel Xeon).", "HSE06 relaxation and single point, in our DFT code, 2 runs (175 atoms): 23 to 24 s each on one H100.", "the whole cell's rough r²SCAN force constants, by finite differences, in our DFT code, 3 runs (175 atoms): 222 to 296 s each on one H100."]}